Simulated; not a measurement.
{"material": "F-43m SiC(110) on F-43m GaSb(110)", "family": "junctions of semiconductors and insulators", "design": {"substrate": "GaSb", "film": "SiC", "fit": 1}, "method": "One abrupt interface between two stoichiometric slabs in vacuum, at 0 K, with the film strained to the substrate. Indices are on the axes of each space group's standard setting. Each crystal was relaxed beforehand in r²SCAN+rVV10 in VASP. The learned potential PET-MAD ranked its faces and endings, and with D3 chose the arrangement, and but for magnetic metals and some other magnets set the film's thinning and inner displacements and each slab's far face, which DFT holds as they are. r²SCAN+rVV10 in our DFT code (PAW, 480 eV, dipole correction) relaxed up to 6 Å on each side of the interface, and the same atoms of each slab alone, for up to three pairs of endings. The values are those of the pair with the highest work of separation less the cost of its two cuts, which is the potential's less what the bare slabs gain in DFT. Band edges are those of the unstrained bulk crystals in HSE06, plus any spin–orbit shift from r²SCAN in VASP, lined up by the atoms' potentials in each slab's middle, and followed to the interface along any field there.", "check_against_measurements": {"summary": "The valence offsets were compared with published measurements on 103 pairs, whatever face was measured, and the conduction offsets on 40, many of them derived from measured gaps. They were 0.91 and 0.93 eV off (root mean square). Half of the valence offsets were within 0.38 eV, but 19 missed by over 1 eV, and the worst by 3.9 eV. Sorted afterwards, those with a face that is said to be made neutral by a partly filled plane, or with a warning of a field, did no better than predicting no change, and those with a gap of over 6 eV were about 1.2 eV off. The work and the dipole are unchecked. About a fifth of the library was added after this comparison: most of its magnets, ordered alloys and semimetals, every crystal of over 24 atoms, and those with Pr, Nd or a noble gas.", "properties": {"valence offset": {"bar": "missed, with a mean error in a change of 0.92 eV, against a bar of 0.35 and 1.76 for predicting no change", "least_change_taken_as_resolved": "0.95 eV"}, "conduction offset": {"bar": "missed, with a mean error in a change of 0.70 eV, against a bar of 0.35 and 1.42 for predicting no change", "least_change_taken_as_resolved": "0.95 eV"}}}, "known_limit": "Our DFT code often warns that a k-mesh, which is shifted off Γ, lacks the crystal's symmetry. For 107 bulk crystals with that warning, the HSE06 gaps were within 0.1 eV of VASP's. Its effect on the slabs is untested.", "warnings": ["Nothing tests how far the two crystals would react in time, or whether this interface could be grown. Other faces, endings or oxygen contents can give very different values."], "caution": "Some of these results are doubtful; see the notes after them.", "substrate": {"formula": "GaSb", "space_group": "F-43m", "lattice_lengths_A": [6.11, 6.11, 6.11], "face": "(110)", "cells_in_the_ending": 1, "outer_planes_before_relaxing": "GaSb, GaSb at 2.2 Å", "on_the_relaxed_bare_face": "each element's outermost atom lies at a depth of 0.0 Å for Sb and 0.8 Å for Ga", "hse06_gap_eV": 0.61, "r2scan_rvv10_gap_without_spin_orbit_coupling_eV": 0.49, "spin_orbit_coupling_included": true, "bare_ionisation_energy_eV": 4.57, "bare_electron_affinity_eV": 3.95}, "film": {"formula": "SiC", "space_group": "F-43m", "lattice_lengths_A": [4.35, 4.35, 4.35], "face": "(110)", "cells_in_the_ending": 1, "outer_planes_before_relaxing": "SiC, SiC at 1.5 Å", "on_the_relaxed_bare_face": "each element's outermost atom lies at a depth of 0.0 Å for C and 0.2 Å for Si", "note": "The lattice lengths are the unstrained crystal's, and the bare levels the strained film's.", "hse06_gap_eV": 2.22, "r2scan_rvv10_gap_without_spin_orbit_coupling_eV": 1.68, "spin_orbit_coupling_included": false, "bare_ionisation_energy_eV": 6.66, "bare_electron_affinity_eV": 4.43}, "fit": "2 cells of SiC(110) on 1 of GaSb(110), with [001] along [1-10], in 26.4 Å² and 70 atoms; the film is strained by −0.7% and −0.7% in the plane and +0.3% along its normal", "values": {"valence_offset_eV": -1.35, "conduction_offset_eV": 0.26, "work_of_separation_J_per_m2": 1.89, "shortest_distance_across_A": 2.03, "interface_dipole_eV": 0.74, "alignment": "straddling (type I), with the lower conduction edge in GaSb and the higher valence edge in GaSb"}, "standard_errors": {}, "definitions": {"valence_offset_eV": "The film's valence edge less the substrate's.", "conduction_offset_eV": "The film's conduction edge less the substrate's.", "work_of_separation_J_per_m2": "The energy to part the interface into two relaxed slabs, with the film still strained.", "shortest_distance_across_A": "The shortest distance between an atom of the substrate and one of the film.", "interface_dipole_eV": "How far joining raises the film's levels against the substrate's, from where a common vacuum level puts them."}, "search": ["the learned potential PET-MAD, with D3's dispersion, relaxed 32 placings, and has a work of separation of 1.79 J/m² for this one", "GaSb ends, before relaxing and in one cell of its face, in GaSb, GaSb at 2.2 Å", "SiC ends, before relaxing and in one cell of its face, in SiC, SiC at 1.5 Å"], "other_endings": [], "bonding": "shortest distance across 2.03 Å (C–Ga, the film's atom first); contacts within 1.17 times their covalent radii and 0.7 Å of both atoms' shortest: C–Ga 3.8 per nm² at 2.03 Å, C–Sb 3.8 per nm² at 2.33 Å, Si–Ga 3.8 per nm² at 2.60 Å, Si–Sb 3.8 per nm² at 2.63 Å", "structure": {"cell_A": [[4.32, 0.0, 0.0], [0.0, 6.11, 0.0], [0.0, 0.0, 53.76]], "symbols": "Ga Sb Ga Sb Ga Sb Ga Sb Ga Sb Ga Sb Ga Sb Ga Sb Ga Sb Ga Sb Ga Sb Si C Si C Si C Si C Si C Si C Si C Si C Si C Si C Si C Si C Si C Si C Si C Si C Si C Si C Si C Si C Si C Si C Si C Si C", "substrate_atoms": 22, "positions_from_the_learned_potential_A": [[4.31, 0.46, 7.44], [2.15, 1.74, 6.66], [2.16, 3.03, 9.0], [0.0, 4.57, 9.13], [0.0, 0.01, 11.27], [2.16, 1.55, 11.23], [2.16, 3.05, 13.41], [0.0, 4.58, 13.41], [0.0, 0.0, 15.57], [2.16, 1.53, 15.57], [2.16, 3.05, 17.73], [0.0, 4.58, 17.73], [0.0, 0.0, 19.89], [2.16, 1.53, 19.89], [2.16, 3.05, 22.05], [0.0, 4.58, 22.05], [4.3, 0.01, 24.22], [2.14, 1.5, 24.19], [2.21, 3.14, 26.23], [0.04, 4.63, 26.4], [3.1, 5.25, 28.71], [2.93, 1.82, 28.43], [3.08, 2.64, 46.86], [2.25, 1.11, 47.1], [1.15, 1.11, 45.61], [0.08, 2.64, 45.57], [3.3, 2.64, 44.0], [2.22, 1.11, 44.03], [1.15, 1.11, 42.49], [0.06, 2.64, 42.48], [3.3, 2.64, 40.95], [2.22, 1.11, 40.94], [1.14, 1.11, 39.4], [0.06, 2.64, 39.4], [3.3, 2.64, 37.86], [2.22, 1.11, 37.86], [1.14, 1.11, 36.32], [0.06, 2.64, 36.32], [3.3, 2.64, 34.78], [2.22, 1.11, 34.78], [1.14, 1.11, 33.25], [0.06, 2.64, 33.23], [3.3, 2.65, 31.69], [2.23, 1.11, 31.71], [1.12, 1.14, 30.2], [0.03, 2.64, 30.11], [3.08, 5.69, 46.86], [2.25, 4.17, 47.1], [1.15, 4.17, 45.61], [0.08, 5.7, 45.57], [3.3, 5.7, 44.0], [2.22, 4.17, 44.03], [1.15, 4.17, 42.49], [0.06, 5.7, 42.48], [3.3, 5.7, 40.95], [2.22, 4.17, 40.94], [1.14, 4.17, 39.4], [0.06, 5.7, 39.4], [3.3, 5.7, 37.86], [2.22, 4.17, 37.86], [1.14, 4.17, 36.32], [0.06, 5.7, 36.32], [3.3, 5.69, 34.78], [2.22, 4.16, 34.77], [1.14, 4.16, 33.24], [0.06, 5.69, 33.25], [3.32, 5.69, 31.71], [2.22, 4.16, 31.69], [1.18, 4.21, 30.1], [0.1, 5.69, 30.2]], "relaxed_positions_A": [[4.31, 0.46, 7.44], [2.15, 1.74, 6.66], [2.16, 3.03, 9.0], [0.0, 4.57, 9.13], [0.0, 0.01, 11.27], [2.16, 1.55, 11.23], [2.16, 3.05, 13.41], [0.0, 4.58, 13.41], [0.0, 0.0, 15.57], [2.16, 1.53, 15.57], [2.16, 3.05, 17.73], [0.0, 4.58, 17.73], [0.0, 0.0, 19.89], [2.16, 1.53, 19.89], [2.16, 3.05, 22.05], [0.0, 4.58, 22.05], [4.29, 0.0, 24.22], [2.13, 1.5, 24.18], [2.2, 3.13, 26.22], [0.02, 4.63, 26.4], [3.1, 5.28, 28.7], [2.95, 1.83, 28.43], [3.09, 2.64, 46.87], [2.26, 1.11, 47.11], [1.15, 1.11, 45.62], [0.09, 2.64, 45.59], [3.31, 2.64, 44.02], [2.22, 1.12, 44.04], [1.15, 1.12, 42.5], [0.07, 2.64, 42.49], [3.31, 2.64, 40.96], [2.22, 1.12, 40.96], [1.15, 1.12, 39.41], [0.06, 2.64, 39.41], [3.31, 2.64, 37.87], [2.22, 1.12, 37.87], [1.15, 1.12, 36.33], [0.06, 2.64, 36.33], [3.31, 2.64, 34.78], [2.23, 1.12, 34.79], [1.15, 1.12, 33.25], [0.07, 2.64, 33.23], [3.3, 2.65, 31.68], [2.23, 1.12, 31.71], [1.12, 1.15, 30.19], [0.03, 2.65, 30.1], [3.09, 5.7, 46.87], [2.26, 4.17, 47.11], [1.15, 4.17, 45.62], [0.09, 5.7, 45.59], [3.31, 5.7, 44.02], [2.22, 4.17, 44.04], [1.15, 4.17, 42.5], [0.07, 5.7, 42.49], [3.31, 5.7, 40.96], [2.22, 4.17, 40.96], [1.15, 4.17, 39.41], [0.06, 5.7, 39.41], [3.31, 5.7, 37.87], [2.22, 4.17, 37.87], [1.15, 4.17, 36.33], [0.06, 5.7, 36.33], [3.31, 5.7, 34.79], [2.22, 4.17, 34.78], [1.15, 4.17, 33.23], [0.06, 5.7, 33.25], [3.32, 5.69, 31.7], [2.22, 4.16, 31.69], [1.18, 4.22, 30.09], [0.1, 5.7, 30.19]], "largest_force_eV_per_A": 0.049}, "notes_on_the_results": {"warnings": ["The joined cell has rearranged, moving an atom of Ga in GaSb by 1.5 Å, and another search could end elsewhere."]}, "run_times": ["structure search with the learned potential PET-MAD and D3 (70 atoms): 137 s on 16 vCPUs (Intel Xeon).", "r²SCAN+rVV10 potentials and edges of a bulk crystal in our DFT code, 2 runs (2 atoms): 4 to 6 s each on 16 vCPUs (AMD EPYC, Intel Xeon).", "HSE06 band edges of a bulk crystal in our DFT code, 2 runs (2 atoms): 8 s each on 16 vCPUs (AMD EPYC, Intel Xeon).", "r²SCAN+rVV10 relaxation of a slab in our DFT code, 3 runs (22 to 70 atoms): 24 to 103 s each on 16 vCPUs (AMD EPYC).", "r²SCAN+rVV10 single point of a slab in our DFT code, 3 runs (22 to 70 atoms): 23 to 51 s each on 16 vCPUs (AMD EPYC)."]}